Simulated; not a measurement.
{"series": "Adsorption of compounds of C on Ru(0001), with a quarter layer of O in hcp hollows (2×2)", "what_changes": "the ligands", "about": "These values are gathered from the members' own records, and the series may have further members that aren't given here. A pair of members is compared in the methods that have both. The methods disagree on it if two put it in opposite orders, each by more than any stated margin, and it's otherwise too close to tell if one is within that margin. Signs are counted likewise. A percentage is null where the mean size is within the margin. Agreement between methods doesn't show that they're right.", "quantities": [{"quantity": "adsorption energy, in eV", "methods_and_checks": ["Plane-wave PAW DFT, with one adsorbate in a periodic slab's cell. A learned potential proposed the poses, r²SCAN+rVV10 relaxed the best, and the other functionals took its lowest structure, which they relaxed again on metals and left as it was elsewhere, so another form may be lower in them. Each value is for the lowest structure found in which the adsorbate stays whole, counted from the clean slab and the free adsorbate, and is negative for binding. A member that reacted in every start, or in effect in its lowest structure, is missing. Reactions weren't searched for and no barrier was calculated, so a member with no remark on a lower product may be only metastable too. Members can also differ in their cell, as each one's coverage shows, and unlike surfaces in their slab's thickness and in how fully they're ended."], "members": [{"member": "CH4", "note": "1.0 per nm²; H partly bonded to the surface's Ru at 2.08 Å; its class is unchecked against measurements", "r²SCAN+rVV10": -0.37, "rev-vdW-DF2": -0.26, "vdW-DF2": -0.19}, {"member": "CH3F", "note": "1.0 per nm²; F bonded to the surface's Ru at 2.33 Å; its class is unchecked against measurements", "r²SCAN+rVV10": -0.62, "rev-vdW-DF2": -0.46, "vdW-DF2": -0.44, "RPBE": -0.06}, {"member": "CH2F2", "note": "1.0 per nm²; F bonded to the surface's Ru at 2.38 Å; its class is unchecked against measurements", "r²SCAN+rVV10": -0.52, "rev-vdW-DF2": -0.35, "vdW-DF2": -0.34}, {"member": "CHF3", "note": "1.0 per nm²; F partly bonded to the surface's Ru at 2.50 Å; its class is unchecked against measurements", "r²SCAN+rVV10": -0.43, "rev-vdW-DF2": -0.27, "vdW-DF2": -0.29}, {"member": "CF4", "note": "1.0 per nm²; F partly bonded to the surface's Ru at 2.69 Å; its class is unchecked against measurements", "r²SCAN+rVV10": -0.32, "rev-vdW-DF2": -0.19, "vdW-DF2": -0.21}], "agreement": {"margin": 0.05, "all methods": {"on_each_member's_sign": {"agree": 5, "disagree": 0}, "on_each_pair's_order": {"agree": 7, "disagree": 0, "too_close_to_tell": 3}}, "rev-vdW-DF2 against r²SCAN+rVV10": {"on_each_member's_sign": {"agree": 5, "disagree": 0}, "on_each_pair's_order": {"agree": 8, "disagree": 0, "too_close_to_tell": 2}, "mean_difference": 0.146, "mean_absolute_difference_as_percent_of_the_mean_size": 32.3, "mean_absolute_difference_in_changes_between_members_as_percent_of_their_mean_size": 20.0}, "vdW-DF2 against r²SCAN+rVV10": {"on_each_member's_sign": {"agree": 5, "disagree": 0}, "on_each_pair's_order": {"agree": 8, "disagree": 0, "too_close_to_tell": 2}, "mean_difference": 0.158, "mean_absolute_difference_as_percent_of_the_mean_size": 35.0, "mean_absolute_difference_in_changes_between_members_as_percent_of_their_mean_size": 24.0}}}]}